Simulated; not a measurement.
{"title": "Diffusion of I through CoAl, as an interstitial", "series": ["I in intermetallic compounds, between the sites", "Light impurities in CoAl, between the sites"], "method": "Plane-wave PAW DFT in VASP 6.6.1, in a neutral periodic cell of the ideal crystal, of fixed size, with no spin–orbit coupling. The supercells have no spin, though PBEsol tested the guest's main structures for a moment. The learned potentials PET-MAD-S 1.6 and PET-OMat-S 1.0 proposed structures and shaped the optimiser's steps, and give none of the values. r²SCAN relaxed them with quicker settings: a coarse 2×2×2 k-mesh, a smearing of 0.2 eV, a cutoff of 400 eV, and softer PAW datasets, some with fewer semicore shells. Those also gave the guest's force constants, by central differences with the host held still. Its final energies are single points at 500 eV, with the recommended or harder datasets, on a 5×5×5 mesh in the coarse mesh's density (Harris's energy), extrapolated from a smearing of 0.1 eV to none. For those each structure was given any symmetry that it had within 0.1 Å, and stretched to those datasets' lattice, which was relaxed at 800 eV. r²SCAN+rVV10, PBEsol and RPBE gave single points at those structures on the coarse mesh, stretched to each one's own lattice (for r²SCAN+rVV10 only to first order, by the pressure), and take r²SCAN's correction for the mesh and its force constants. Each relaxed its own gases and elements.", "search": "Between them the potentials found 49 forms and tried 208 paths. r²SCAN's runs on those that could matter numbered 63 for single points, 7 for relaxations and 12 for searches for saddles. Each new saddle that converged was followed down to its ends. Twenty random cases were searched again, harder and from another seed but with the same potentials. They gave no path that was over 0.02 eV (1%) lower. The guest may push out a host atom that stays near, but the crystal has no other defect. In a real film, grain boundaries are often much faster than the lattice.", "definitions": "A migration barrier is the highest saddle of the lowest path found on which the guest can travel without end in those directions, over its lowest form. Directions are on the conventional cell's three axes. The diffusivity is a lone interstitial's, from harmonic transition-state theory for each hop found, summed over the crystal's network of them. It counts only the guest's own vibrations, and leaves out the host's, tunnelling, recrossing, expansion, melting and changes of phase. The theory fails where a barrier is under a few kT, and an error of 0.1 eV is 0.75 decades at 400 °C. The activation energy and D₀ are those of the tangent to ln D against 1/kT. The permeability is the interstitials' steady flux times a film's thickness, with 1 bar of each named gas on one side and no guest on the other. It assumes a dilute solution, surfaces in equilibrium with the gases, and that no compound of the guest forms, so under a reactive gas it's only a coefficient, to be scaled down to the guest's real activity. A relaxation volume is the defect's swelling of the crystal at a fixed shape: the rise in the cell's pressure times its volume, over the bulk modulus for an even scaling of the perfect crystal. A free crystal's can differ much where the crystal is anisotropic or its atoms shift under pressure, and a small one even in sign. The strain energy is roughly what the even swelling would release, and hasn't been taken off.", "known_errors": "We found no sound measurement for this sort of guest and host, so these values are unchecked. In tests, a still finer mesh moved barriers by up to 0.04 eV (3%) in eight cases, harder datasets at 600 eV by up to 0.01 eV (1%) in six, and a self-consistent density by as much in five. The fine mesh's own correction can be 0.2 eV (about 10%), so the path that the coarse one chose may not be quite the lowest. The cell's size wasn't tested. Relaxation volumes come from the coarse mesh, and were up to 12% off for five interstitials, and probably about 20% for copper's vacancy, though one doubtful test gave 50%. A hop that seemed to lie well under the highest had only one single point, which can miss its top.", "doubts": ["In tests with spin in another program, r²SCAN gave this crystal moments, alone or around a vacancy, which are probably an error of that functional. These runs leave them out.", "Some of these results are doubtful; see the notes after them."], "host": {"name": "CoAl", "structure": "CsCl type", "space_group": "Pm-3m (221)", "r²SCAN lattice constants, Å": [2.822, 2.822, 2.822], "r²SCAN bulk modulus, under a uniform stretch with no relaxation, GPa": 198, "supercell": "108 sites, about 12 Å or more from their images", "formation energy, eV per atom": {"r²SCAN": -0.57, "r²SCAN+rVV10": -0.56, "PBEsol": -0.63, "RPBE": -0.58}, "r²SCAN mean Bader charges, e": {"Co": -2.05, "Al": 2.05}}, "traps": "In r²SCAN, the Al vacancy binds this guest by 10.40 eV. In r²SCAN, the Co vacancy binds this guest by 6.55 eV. With vacancies in equilibrium, r²SCAN has at most about 10^-52 of the guests as interstitials at 400 °C. So a measured diffusivity would be that much lower, unless the guest moves faster with vacancies, which wasn't calculated. Such traps lower the effective diffusivity, but not the steady permeation by interstitials.", "values": {"migration barrier in all three dimensions, eV": {"static": {"r²SCAN": 0.86, "r²SCAN+rVV10": 0.89, "PBEsol": 1.09, "RPBE": 0.82}, "with zero-point energies": {"r²SCAN": 0.85, "r²SCAN+rVV10": 0.89, "PBEsol": 1.08, "RPBE": 0.81}}, "agreement": "r²SCAN, r²SCAN+rVV10, PBEsol and RPBE put the lowest static barrier from 0.82 to 1.09 eV, a spread of 31% of r²SCAN's value.", "diffusivity": {"log₁₀ D, with D in m²/s": {"100 °C": {"r²SCAN": -19.4, "r²SCAN+rVV10": -19.9, "PBEsol": -22.4, "RPBE": -18.7}, "400 °C": {"r²SCAN": -14.3, "r²SCAN+rVV10": -14.6, "PBEsol": -15.8, "RPBE": -13.8}, "800 °C": {"r²SCAN": -11.9, "r²SCAN+rVV10": -12.1, "PBEsol": -12.9, "RPBE": -11.6}}, "activation energy at 400 °C, eV": {"r²SCAN": 0.85, "r²SCAN+rVV10": 0.89, "PBEsol": 1.08, "RPBE": 0.8}, "log₁₀ D₀ at 400 °C, with D₀ in m²/s": {"r²SCAN": -7.9, "r²SCAN+rVV10": -7.9, "PBEsol": -7.8, "RPBE": -7.8}}, "log₁₀ of the permeability, in atoms m⁻¹ s⁻¹": {"under I₂": {"100 °C": {"r²SCAN": -178.6, "r²SCAN+rVV10": -176.5, "PBEsol": -155.0, "RPBE": -156.1}, "400 °C": {"r²SCAN": -91.1, "r²SCAN+rVV10": -90.0, "PBEsol": -78.1, "RPBE": -78.7}, "800 °C": {"r²SCAN": -50.6, "r²SCAN+rVV10": -49.9, "PBEsol": -42.4, "RPBE": -42.8}}, "under HI and H₂": {"100 °C": {"r²SCAN": -180.3, "r²SCAN+rVV10": -178.1, "PBEsol": -156.8, "RPBE": -157.3}, "400 °C": {"r²SCAN": -92.3, "r²SCAN+rVV10": -91.1, "PBEsol": -79.3, "RPBE": -79.6}, "800 °C": {"r²SCAN": -51.4, "r²SCAN+rVV10": -50.7, "PBEsol": -43.3, "RPBE": -43.5}}}}, "the lowest form, in r²SCAN": {"form": "The guest is on a site of Al, 0.19 Å from its centre. An atom of Al (3.0 Å from the guest) stands on a site of Co. An atom of Co (2.2 Å from the guest) lies off the sites, or shares one.", "guest's nearest atoms' distances, Å": {"Co": [2.23, 2.36, 2.36, 2.42, 2.45, 2.55, 2.57, 2.86], "Al": [2.79, 2.87]}, "guest's Bader charge, e": -0.35, "guest's Bader volume, Å³": 17.6, "quanta of the guest's vibrations, meV": [21, 22, 32], "relaxation volume, Å³": 37.0, "strain energy of the fixed cell, eV": 0.7, "atoms around the guest (x y z from it, Å)": "Co -2.01 0.95 0.15; Co 1.27 -1.35 -1.45; Co 1.27 -1.37 1.44; Co 1.24 1.48 -1.47; Co 1.22 1.51 1.49; Co -1.64 -1.36 -1.40; Co -1.65 -1.42 1.36; Al 2.79 0.07 0.00; Co -1.53 1.62 -1.78; Al -0.19 -2.87 -0.01; Al -0.18 0.07 -2.96; Al -0.12 -0.02 2.97; Al -0.20 2.96 -0.08; Al -1.43 1.84 1.89"}, "the highest saddle for travel in all three dimensions, in r²SCAN": {"on a hop in which": "an atom of Co moves 1.07 Å and the guest moves 1.02 Å", "form": "The guest lies 0.88 Å from the nearest site, which is one of Co. Site with no atom of its own within 0.7 Å: Co (0.9 Å from the guest). An atom of Co (2.1 Å from the guest) lies off the sites, or shares one.", "guest's nearest atoms' distances, Å": {"Co": [2.14, 2.35, 2.42], "Al": [2.36, 2.36, 2.7, 2.7]}, "guest's Bader charge, e": -1.11, "guest's Bader volume, Å³": 20.6, "quanta of the guest's vibrations across the path, meV": [24, 26], "relaxation volume, Å³": 41.3, "strain energy of the fixed cell, eV": 0.87, "atoms around the guest (x y z from it, Å)": "Co -1.09 0.00 -1.83; Co -0.58 0.00 2.28; Al 1.11 1.85 0.94; Al 1.11 -1.85 0.94; Co 2.33 0.00 -0.63; Al -2.10 -1.51 0.76; Al -2.10 1.51 0.76; Al 0.89 1.46 -2.22; Al 0.89 -1.46 -2.22; Co -0.55 -2.87 -0.68; Co -0.55 2.87 -0.68; Co 2.29 0.00 2.17; Co -3.41 0.00 -0.73"}, "path": {"about": "These hops can be repeated without end, with any steps between forms that differ by under 0.35 Å, which are taken to have no barrier and aren't listed. Energies here are r²SCAN's with the quicker settings, which can be 0.1 eV or more off, over form A, which is the lowest. A form with no energy wasn't fully relaxed in DFT, and its shape may be a learned potential's. A is in none of these hops, so the barrier includes their forms' height over it, and reaching them from A may cost more.", "forms": {"A": {"energy, eV": 0.0, "form": "The guest is on a site of Al, 0.19 Å from its centre. An atom of Al (3.0 Å from the guest) stands on a site of Co. An atom of Co (2.2 Å from the guest) lies off the sites, or shares one.", "guest's nearest atoms' distances, Å": {"Co": [2.23, 2.36, 2.36, 2.42, 2.45, 2.55, 2.57, 2.86], "Al": [2.79, 2.87]}}, "B": {"energy, eV": 0.15, "form": "The guest is on a site of Co, 0.09 Å from its centre. Site with no atom of its own within 0.7 Å: Co (2.9 Å from the guest). An atom of Co (2.3 Å from the guest) lies off the sites, or shares one. An atom of Co (3.6 Å from the guest) lies off the sites, or shares one.", "guest's nearest atoms' distances, Å": {"Co": [2.31, 2.73, 2.78, 2.87, 2.87, 2.88], "Al": [2.61, 2.61, 2.63, 2.63, 2.71, 2.71, 2.8, 2.8]}}, "C": {"energy, eV": 0.68, "form": "The guest is on a site of Co, 0.59 Å from its centre. An atom of Co (2.1 Å from the guest) lies off the sites, or shares one.", "guest's nearest atoms' distances, Å": {"Co": [2.15, 2.45, 2.56, 2.56], "Al": [2.41, 2.55, 2.55, 2.68, 2.76]}}, "D": {"energy, eV": 0.56, "form": "The guest lies 1.48 Å from the nearest site, which is one of Co. Sites with no atom of their own within 0.7 Å: Al (1.5 Å from the guest), Al (1.5 Å from the guest). An atom of Al (2.3 Å from the guest) lies off the sites, or shares one. An atom of Al (2.3 Å from the guest) lies off the sites, or shares one.", "guest's nearest atoms' distances, Å": {"Co": [2.16, 2.31, 2.31, 2.55], "Al": [2.27, 2.27]}}}, "hops": [{"from": "B", "to": "C", "in which": "an atom of Co moves 0.89 Å", "top, eV": 0.72}, {"from": "C", "to": "D", "in which": "an atom of Co moves 1.07 Å and the guest moves 1.02 Å", "top, eV": 0.89}, {"from": "D", "to": "D", "in which": "the guest moves 0.72 Å", "top, eV": 0.64}, {"from": "D", "to": "C", "in which": "an atom of Co moves 1.07 Å and the guest moves 1.02 Å", "top, eV": 0.89}, {"from": "C", "to": "B", "in which": "an atom of Co moves 0.89 Å", "top, eV": 0.72}]}, "notes_on_the_results": {"doubts": ["The fixed cell holds 0.70 eV of strain with the lowest interstitial, and in a larger one its energy would probably be lower by half of that or more.", "The fixed cell holds 0.87 eV of strain with the highest saddle, and in a larger one its energy would probably be lower by half of that or more."]}, "run_times": ["a perfect crystal, relaxed in r²SCAN in VASP, 4 runs (1 to 2 atoms): 50 to 189 s each on 32 vCPUs (AMD EPYC, Intel Xeon).", "a perfect crystal, relaxed in PBEsol in VASP, 3 runs (1 to 2 atoms): 21 to 140 s each on 32 vCPUs (AMD EPYC).", "a perfect crystal, relaxed in RPBE in VASP, 3 runs (1 to 2 atoms): 27 to 172 s each on 32 vCPUs (AMD EPYC).", "a perfect crystal, relaxed in r²SCAN+rVV10 in VASP, 3 runs (1 to 2 atoms): 52 to 237 s each on 32 vCPUs (AMD EPYC).", "a reference gas, relaxed in r²SCAN in VASP, with its vibrations, 3 runs (2 atoms): 191 to 381 s each on 16 vCPUs (AMD EPYC, Intel Xeon).", "a reference gas, relaxed in PBEsol in VASP, with its vibrations, 3 runs (2 atoms): 65 to 195 s each on 16 vCPUs (AMD EPYC).", "a reference gas, relaxed in RPBE in VASP, with its vibrations, 3 runs (2 atoms): 65 to 102 s each on 16 vCPUs (AMD EPYC).", "a reference gas, relaxed in r²SCAN+rVV10 in VASP, with its vibrations, 3 runs (2 atoms): 435 to 550 s each on 16 vCPUs (AMD EPYC, Intel Xeon).", "single points in r²SCAN and r²SCAN+rVV10 in VASP, with Bader charges by critic2, and r²SCAN's levels on the fine mesh, 9 runs (108 to 109 atoms): 1,360 to 8,539 s each on 32 vCPUs (AMD EPYC, Intel Xeon).", "a PBEsol single point in VASP, on the coarse mesh, 9 runs (108 to 109 atoms): 536 to 901 s each on 16 vCPUs (AMD EPYC).", "a RPBE single point in VASP, on the coarse mesh, 9 runs (108 to 109 atoms): 557 to 896 s each on 16 vCPUs (AMD EPYC).", "a search for forms and paths with the learned potential PET-MAD-S 1.6, which only proposes structures (109 atoms): 1,505 s on 8 vCPUs (Intel Xeon).", "a search for forms and paths with the learned potential PET-OMat-S 1.0, which only proposes structures (109 atoms): 1,606 s on 8 vCPUs (AMD EPYC).", "the choice of the next runs, with any further paths from the learned potential PET-MAD-S 1.6, 12 runs: 5 to 421 s each on 4 vCPUs (AMD EPYC, Intel Xeon).", "a r²SCAN single point in VASP, to screen a proposed structure, 63 runs (109 atoms): 710 to 3,909 s each on 16 vCPUs (AMD EPYC, Intel Xeon).", "a r²SCAN relaxation in VASP, with the guest's force constants, 7 runs (109 atoms): 1,826 to 2,686 s each on 32 vCPUs (AMD EPYC, Intel Xeon).", "a r²SCAN search for a saddle in VASP, with the guest's force constants and a descent to its ends, 11 runs (109 atoms): 2,328 to 19,385 s each on 32 vCPUs (AMD EPYC, Intel Xeon).", "a r²SCAN search for a saddle in VASP, from an elastic band, with the guest's force constants and a descent to its ends (109 atoms): 20,994 s on 32 vCPUs (AMD EPYC).", "PBEsol single points in VASP, with and without spin, 2 runs (109 atoms): 2,064 to 2,842 s each on 16 vCPUs (AMD EPYC)."]}